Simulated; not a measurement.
{"formula": "Cs2EuV4O12", "space_group": "P4/mmm", "property": "plasma frequency and Fermi velocity", "method": {"name": "r²SCAN", "program": "The DFT code and BoltzTraP2 26.3.1", "known_error": "In our tests on 28 metals, its plasma frequencies missed the measured ones by 13% in the median and were mostly too high, most of all in the magnets Fe and FeSn, at 1.7 and 2.6 times the measured."}, "notes": ["BoltzTraP2 interpolated the bands from 420 irreducible k-points. The sums over the Fermi surface are at 300 K, without spin–orbit coupling. The plasma frequency is Drude's, unscreened. All electrons are taken to have one mean free path λ, which isn't calculated. Correlations that make electrons heavier are left out.", "r²SCAN puts europium's filled 4f states too high, so the real crystal may be a semiconductor, with no Fermi surface.", "These are the figures of the magnetic order that is given, and can change much with that order.", "The remaining notes are on the crystal's structure and ground state.", "r²SCAN can make the volume of a compound of divalent Eu 5% too small.", "r²SCAN can choose the wrong magnetic order in a metal."], "caution": "The crystal's structure or ground state is in some doubt; see the notes after the results.", "structure": {"cell": {"a": 7.825, "c": 5.572}, "sites": [["Cs", "2e", 0, 0.5, 0.5], ["Eu", "1b", 0, 0, 0.5], ["V", "4j", 0.2737, 0.2737, 0], ["O", "4n", 0.237, 0.5, 0], ["O", "8r", 0.1893, 0.1893, 0.244]], "relaxed_in": "r²SCAN", "starting_structure": "a guess, made by putting other elements into another crystal's structure, and relaxing or resizing it with learned potentials"}, "values": {"plasma_frequency_eV": 0.5, "rms_fermi_velocity_1e5_m_per_s": 0.59, "resistivity_times_mean_free_path_1e-16_ohm_m2": 150, "lowest_plasma_frequency_eV": 0.49, "highest_plasma_frequency_eV": 0.54, "resistivity_times_mean_free_path_along_best_axis_1e-16_ohm_m2": 105, "resistivity_times_mean_free_path_along_worst_axis_1e-16_ohm_m2": 190, "spin_polarisation_of_current_percent": 99}, "ground_state": {"method": "r²SCAN", "program": "dft", "energy_above_hull_meV_per_atom": 14, "magnetic_order": "ferromagnetic"}, "notes_on_the_results": {"notes": ["The plasma frequency is 0.49 eV in the ab plane and 0.54 along c, with a root mean square of 0.50.", "The resistivity times λ is 190 × 10⁻¹⁶ Ω m² in the ab plane and 105 along c, with a harmonic mean of 150.", "The mean plasma frequency is 0.50 eV for the majority spin and 0.03 eV for the minority spin, which add in squares. In these sums the two spins have 0.51 and 0.00 states per eV and atom. With one relaxation time, the current's spin polarisation is 99%, in favour of the majority spin.", "The remaining notes are on the crystal's structure and ground state.", "r²SCAN puts europium's filled 4f states too high, which often closes a gap, and then makes its magnetic order unreliable. In that functional the crystal's electrons nearly fill whole bands, so the real one may well be a semiconductor."]}, "run_times": {"this_property": ["r²SCAN single point with band energies, 7 runs (19 atoms, 320 k-points, spin-polarised): from 36 s (bands at 70 k-points) to 1.7 min (bands at 320 k-points) on 16 vCPUs (Intel Xeon), summing to 8.2 min.", "BoltzTraP2, band interpolation and Boltzmann transport, 4 runs (19 atoms, 12 bands): from 4 s (36 irreducible k-points) to 4 s (420 irreducible k-points) on 4 vCPUs (AMD EPYC), summing to 16 s.", "Together these used 2.2 vCPU-hours."]}}